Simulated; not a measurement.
{"formula": "MgP4", "space_group": "P4_12_12", "property": "elastic stiffness", "method": {"name": "r²SCAN, from the stresses under strains of about 1% with the atoms relaxed, at 0 K", "program": "dft", "known_error": "In our tests of r²SCAN on semiconductors and insulators without moments, the bulk modulus was typically 6% from the measured one (167 crystals), and the shear modulus 4%, mostly too high (57)."}, "notes": ["The constants are the independent ones, in Voigt's notation, with x along a and y in the plane of a and b.", "The first three moduli are a polycrystal's, as Hill's means of Reuss's and Voigt's bounds, and they give the sound speeds and the Debye temperature. The hydrostatic bulk modulus is a single crystal's, in the limit of zero pressure. The minimum conductivity is Cahill's estimate of what vibrations alone would carry in the same solid fully disordered, at high temperature, and isn't the crystal's.", "An elastically stable crystal can still have unstable vibrations.", "The remaining notes are on the crystal's structure and ground state.", "The gap in r²SCAN is typically 20 to 30% too narrow, by our tests."], "structure": {"cell": {"a": 5.135, "c": 14.955}, "sites": [["Mg", "4a", 0.2019, 0.2019, 0], ["P", "8b", -0.0006, 0.0978, 0.6248], ["P", "8b", 0.0843, 0.6836, 0.8003]], "relaxed_in": "r²SCAN", "starting_structure": "a guess, made by putting other elements into another crystal's structure, and relaxing or resizing it with learned potentials"}, "values": {"bulk_modulus_GPa": 63.3, "shear_modulus_GPa": 41.6, "young_modulus_GPa": 102, "poisson_ratio": 0.23, "elastically_stable": true, "elastic_constants_GPa": {"C11": 103, "C12": 43.0, "C13": 37.4, "C33": 131, "C44": 44.8, "C66": 49.1}, "density_g_per_cm3": 2.5, "hydrostatic_bulk_modulus_GPa": 63.1, "bulk_modulus_bounds_GPa": [63.1, 63.5], "shear_modulus_bounds_GPa": [40.9, 42.3], "universal_anisotropy_index": 0.17, "bulk_over_shear_modulus": 1.52, "young_moduli_along_x_y_z_GPa": [80.6, 80.6, 112], "linear_compressibilities_along_x_y_z_per_TPa": [5.75, 5.75, 4.35], "longitudinal_sound_speed_km_per_s": 6.9, "transverse_sound_speed_km_per_s": 4.08, "mean_sound_speed_km_per_s": 4.52, "debye_temperature_K": 498, "minimum_lattice_thermal_conductivity_W_per_m_K": 1.1}, "measured": ["Measured on MgP4 (CdP4 type, P21/c): density 2.56 g/cm³ (powder, directly measured density)."], "ground_state": {"method": "r²SCAN", "program": "dft", "energy_above_hull_meV_per_atom": 0, "magnetic_order": "none"}, "run_times": {"this_property": ["r²SCAN relaxation in a fixed cell for the elastic constants, 5 runs (20 atoms, 50 k-points): from 10 s (3 steps) to 26 s (5 steps) on 16 vCPUs (AMD EPYC), summing to 96 s."]}}